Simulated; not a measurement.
{"property": "segregation of a dopant, solute or vacancy to a planar fault", "host": "TiSi2", "host_structure": "C54", "fault": "stacking fault on (0 0 1), with a shift of 1/4[1 1 0]", "guest": "Ni on a site of Ti", "series": ["Guests on sites of Ti at the stacking fault on (0 0 1), with a shift of 1/4[1 1 0] in C54 TiSi2"], "definition": "A segregation energy is that of the cell with the guest at a site, less that with it at the reference, 11.8 Å from the fault's middle. A negative one means that the fault binds the guest.", "method": "r²SCAN, with plane waves and PAW, in a fixed periodic cell of 108 sites, in which the faults lie 26 Å apart and the guest 8.2 Å from its images. The learned potential PET-MAD, which knows no charge, relaxed 15 starts, with the guest or its neighbours pushed off each site. r²SCAN relaxed every atom, from each ideal site, keeping each start's symmetry. The plane waves faded out smoothly about a cutoff of 480 eV, with Gaussian smearing of 0.2 eV, and energies are taken to zero width. It was relaxed on 3×3×1 k-points, and its energy is on 9×9×2. The DFT code's search for lower electronic states ran on each final structure, on the coarser mesh, and included magnetic ones. PBEsol and RPBE repeated the main sites as single points on r²SCAN's structures, at 360 and 360 eV. The structures were scaled by 0.996 for PBEsol and 1.011 for RPBE, which brings the pure host to that functional's own volume. There is no spin–orbit coupling, and no vibration or temperature. Neighbours are listed out to 3.07 Å, or to 1.22 times the nearest one's distance if that is more.", "known_errors": "These segregation energies haven't been checked against measurements. Wider or longer cells, or denser k-meshes, moved the energies of ten substitutional solutes in nonmagnetic elemental metals by 0.005 eV (5%) on average, and at most by 0.02. Larger cells weren't tried in compounds. A search with three times the starts and no symmetry changed one of 13 cases drawn at random, none of them an interstitial, by over 0.01 eV. That was Ni in TiN, by 0.06, which can leave its site in several directions. A metal's expansion is an estimate, corrected by the finer mesh's stress and a guessed stiffness, and can differ by 0.05 Å from its relaxed structure's.", "segregation_energy_on_the_site_nearest_the_fault's_middle_eV": {"r2SCAN": -0.137, "PBEsol": -0.149, "RPBE": -0.129}, "agreement": "The methods agree on the sign. They span 0.02, or 14% of their mean size.", "lowest_site_near_the_fault": {"height_ang": 5.37, "segregation_energy_eV": {"r2SCAN": -0.167, "PBEsol": -0.165, "RPBE": -0.155}}, "sites": [{"height_ang": 1.09, "segregation_energy_eV": {"r2SCAN": -0.137, "PBEsol": -0.149, "RPBE": -0.129}, "r2SCAN": {"without_the_guest": {"neighbours_ang": "2 Si at 2.551, 2 Si at 2.574, 2 Si at 2.710, 2 Si at 2.740, 2 Si at 2.804", "bader_charge_e": 1.25}, "neighbours_ang": "2 Si at 2.502, 2 Si at 2.512, 1 Si at 2.742, 1 Si at 2.758, 2 Si at 2.792, 1 Si at 2.869, 1 Si at 2.882", "move_off_the_site_ang": 0.03, "bader_charge_e": -0.14, "segregation_on_the_coarser_mesh_eV": -0.179}}, {"height_ang": 3.2, "segregation_energy_eV": {"r2SCAN": -0.074, "PBEsol": -0.078, "RPBE": -0.07}, "r2SCAN": {"without_the_guest": {"neighbours_ang": "2 Si at 2.562, 2 Si at 2.569, 2 Si at 2.720, 2 Si at 2.759, 2 Si at 2.775", "bader_charge_e": 1.25}, "neighbours_ang": "2 Si at 2.484, 1 Si at 2.527, 1 Si at 2.533, 1 Si at 2.750, 1 Si at 2.759, 1 Si at 2.804, 1 Si at 2.818, 2 Si at 2.837", "move_off_the_site_ang": 0.03, "bader_charge_e": -0.14, "segregation_on_the_coarser_mesh_eV": -0.094}}, {"height_ang": 5.37, "segregation_energy_eV": {"r2SCAN": -0.167, "PBEsol": -0.165, "RPBE": -0.155}, "r2SCAN": {"without_the_guest": {"neighbours_ang": "2 Si at 2.537, 2 Si at 2.558, 2 Si at 2.727, 2 Si at 2.740, 2 Si at 2.786", "bader_charge_e": 1.25}, "neighbours_ang": "2 Si at 2.493, 2 Si at 2.497, 1 Si at 2.762, 1 Si at 2.768, 2 Si at 2.782, 1 Si at 2.847, 1 Si at 2.852", "move_off_the_site_ang": 0.02, "bader_charge_e": -0.15, "segregation_on_the_coarser_mesh_eV": -0.198}}, {"height_ang": 9.62, "segregation_energy_eV": {"r2SCAN": -0.014}, "r2SCAN": {"without_the_guest": {"neighbours_ang": "4 Si at 2.545, 4 Si at 2.739, 2 Si at 2.775", "bader_charge_e": 1.25}, "neighbours_ang": "2 Si at 2.484, 2 Si at 2.495, 2 Si at 2.773, 2 Si at 2.779, 2 Si at 2.833", "move_off_the_site_ang": 0.01, "bader_charge_e": -0.14, "segregation_on_the_coarser_mesh_eV": -0.007}}, {"height_ang": 11.75, "role": "the reference", "stands_at_eV": 0.0, "r2SCAN": {"without_the_guest": {"neighbours_ang": "4 Si at 2.546, 4 Si at 2.738, 2 Si at 2.777", "bader_charge_e": 1.25}, "neighbours_ang": "2 Si at 2.486, 2 Si at 2.494, 2 Si at 2.771, 2 Si at 2.780, 2 Si at 2.833", "move_off_the_site_ang": 0.01, "bader_charge_e": -0.14}}], "relaxation_volume_at_the_reference_from_the_cell's_pressure_r2SCAN_ang3": -5.2, "clean_fault_r2SCAN": {"energy_mJ_per_m2": 186, "expansion_along_the_normal_ang": 0.08, "volume_for_each_site_ang3": 14.01}, "perfect_crystal_r2SCAN": {"space_group": "Fddd (70)", "unstrained_cell_to_which_the_indices_refer": {"a_ang": 8.228, "b_ang": 4.778, "c_ang": 8.523, "alpha": 90.0, "beta": 90.0, "gamma": 90.0}, "bulk_modulus_at_fixed_shape_and_sites_GPa": 151}, "structures_r2SCAN": {"about": "The atoms are those nearest the guest, in Å from it, with z along the fault's normal.", "cell_ang": [[7.115, 4.132, 0.0], [-7.157, 4.132, 0.0], [-1.179, -2.066, 25.653]], "at_a_height_of_1.09_ang": ["Ni 0.000 0.000 0.000", "Si -1.132 -0.746 -2.102", "Si 1.147 0.729 -2.103", "Si -1.210 0.647 2.103", "Si 1.218 -0.652 2.099", "Si -2.374 1.372 -0.018", "Si 2.386 -1.383 -0.021", "Si -2.423 -1.386 0.015", "Si 2.431 1.377 0.018", "Si -0.034 2.868 0.006", "Si 0.042 -2.881 0.009", "Ti 1.196 2.063 2.142", "Ti -1.188 -2.074 2.142", "Ti -1.185 2.071 -2.170", "Ti 1.204 -2.092 -2.169", "Si 1.198 3.352 -2.139", "Si -3.503 -0.679 2.146", "Si 3.511 0.673 2.145", "Si 1.176 -3.435 2.146", "Si -3.586 0.702 -2.151", "Si 3.604 -0.721 -2.152", "Si -1.132 -0.672 4.284", "Si 1.142 0.660 4.284", "Si 0.052 1.375 -4.291", "Si -0.031 -1.394 -4.290", "Ti 3.567 2.055 -2.144", "Ti 3.582 -2.072 2.104"], "at_the_reference": ["Ni 0.000 0.000 0.000", "Si -0.041 -1.363 2.078", "Si 0.033 1.368 2.076", "Si 1.204 -0.641 -2.086", "Si -1.209 0.649 -2.085", "Si 2.390 -1.400 0.023", "Si 0.029 -2.771 -0.027", "Si -0.037 2.779 -0.029", "Si -2.398 1.405 0.024", "Si 2.447 1.425 -0.002", "Si -2.452 -1.418 -0.003", "Ti 2.385 0.017 2.133", "Ti -1.197 -2.060 -2.136", "Ti -2.391 -0.011 2.133", "Ti 1.193 2.070 -2.135", "Si -2.310 -2.716 2.120", "Si 3.499 0.661 -2.130", "Si -3.507 -0.653 -2.129", "Si 2.405 -2.745 2.130", "Si -1.197 3.457 -2.140", "Si 1.143 0.669 4.252", "Si -1.150 -0.669 4.254", "Si 1.140 0.670 -4.258", "Si -1.150 -0.657 -4.258", "Ti 0.018 -4.129 2.092", "Ti -3.580 2.072 -2.094"]}, "run_times": ["r²SCAN relaxation of the perfect crystal, in the DFT code (6 atoms): 77 s on 8 vCPUs (AMD EPYC).", "a search of a boundary's structures on the learned potential PET-MAD (36 atoms): 45 s on 16 vCPUs (AMD EPYC).", "r²SCAN relaxation of a fault, with single points of it and of the perfect crystal, in the DFT code (36 atoms): 435 s on 16 vCPUs (AMD EPYC).", "a search of a guest's sites and forms on the learned potential PET-MAD (108 atoms): 50 s on 16 vCPUs (Intel Xeon).", "r²SCAN runs of the wide cell without a guest, in the DFT code, 2 runs (108 atoms): 273 to 281 s each on 16 vCPUs (AMD EPYC, Intel Xeon 6975P-C).", "r²SCAN relaxation and single point of a guest at one site, in the DFT code, 5 runs (108 atoms): 1,528 to 2,061 s each on 16 vCPUs (Intel Xeon, Intel Xeon Platinum 8488C).", "PBEsol search for the perfect crystal's volume, in the DFT code (6 atoms): 32 s on 8 vCPUs (AMD EPYC).", "PBEsol single points on r²SCAN's structures, in the DFT code, 4 runs (108 atoms): 185 to 452 s each on 16 vCPUs (AMD EPYC, AMD EPYC 9755, AMD EPYC 9R45, Intel Xeon).", "RPBE search for the perfect crystal's volume, in the DFT code (6 atoms): 28 s on 8 vCPUs (AMD EPYC).", "RPBE single points on r²SCAN's structures, in the DFT code, 4 runs (108 atoms): 362 to 458 s each on 16 vCPUs (AMD EPYC 9755, Intel Xeon, Intel Xeon 6975P-C)."]}